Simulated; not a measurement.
{"series": "Local modes of Y_Al–H_i(+1) across hosts", "what_changes": "the host", "about": "These values are gathered from the members' own records, and the series may have further members that aren't given here. A pair of members is compared in the methods that have both. The methods disagree on it if two put it in opposite orders, each by more than any stated margin, and it's otherwise too close to tell if one is within that margin. Signs are counted likewise. A percentage is null where the mean size is within the margin. Agreement between methods doesn't show that they're right.", "quantities": [{"quantity": "the harmonic wavenumber of the highest local vibrational mode of the defect's light atoms and their neighbours, in cm⁻¹", "methods_and_checks": ["Plane-wave PAW DFT in VASP, by finite displacements, in cells of 64 to 224 sites. Each method relaxes the defect itself, on one fixed lattice. A mode counts as local only outside the host's phonon bands, so a defect with none may still vibrate faster than one whose mode lies in a gap between them. Another method's value is for the mode that is highest in r²SCAN, though it may not be that method's own highest. It's r²SCAN's value times their ratio, which may be from a smaller cell or fewer k-points. A small v is a vacancy. For modes of H, r²SCAN passed a check against 43 measured lines, mostly stretches, in Si, Ge, III–V and II–VI compounds and oxides. Taking the anharmonic fundamental where one is given, it was 3.3% off on average and 12% at worst, and its changes between defects in one host were 15% off, with the right sign in all 61 that were over 3%. Ten of those stretches have only a harmonic value, which was 5% too high on average. With the same anharmonic shifts, HSE06 was about 4% off (mostly too high), PBEsol 6% (mostly too low) and RPBE 3%."], "members": [{"member": "wurtzite AlN", "note": "In r²SCAN it lies 273% above the host's phonon bands. The light atom with the largest share is H (94%), which is nearest to N at 1.02 Å.", "r²SCAN": 3349.0, "HSE06": 3382.0, "PBEsol": 3163.0, "RPBE": 3248.0}, {"member": "α-Al₂O₃", "note": "In r²SCAN it lies 271% above the host's phonon bands. The light atom with the largest share is H (94%), which is nearest to O at 0.99 Å.", "r²SCAN": 3256.0, "HSE06": 3336.0, "PBEsol": 2946.0, "RPBE": 3123.0}], "agreement": {"margin": 10.0, "all methods": {"on_each_member's_sign": {"agree": 2, "disagree": 0}, "on_each_pair's_order": {"agree": 1, "disagree": 0}}, "HSE06 against r²SCAN": {"on_each_member's_sign": {"agree": 2, "disagree": 0}, "on_each_pair's_order": {"agree": 1, "disagree": 0}, "mean_difference": 56.5, "mean_absolute_difference_as_percent_of_the_mean_size": 1.7, "mean_absolute_difference_in_changes_between_members_as_percent_of_their_mean_size": 50.5}, "PBEsol against r²SCAN": {"on_each_member's_sign": {"agree": 2, "disagree": 0}, "on_each_pair's_order": {"agree": 1, "disagree": 0}, "mean_difference": -248.0, "mean_absolute_difference_as_percent_of_the_mean_size": 7.5, "mean_absolute_difference_in_changes_between_members_as_percent_of_their_mean_size": 133.3}, "RPBE against r²SCAN": {"on_each_member's_sign": {"agree": 2, "disagree": 0}, "on_each_pair's_order": {"agree": 1, "disagree": 0}, "mean_difference": -117.0, "mean_absolute_difference_as_percent_of_the_mean_size": 3.5, "mean_absolute_difference_in_changes_between_members_as_percent_of_their_mean_size": 34.4}}}]}